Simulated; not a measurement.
{"property": "segregation of a dopant, solute or vacancy to a planar fault", "host": "GaN", "host_structure": "zinc-blende", "fault": "intrinsic stacking fault on (1 1 1)", "guest": "Ge on a site of Ga, at a charge of +1", "series": ["Guests on sites of Ga at the intrinsic stacking fault on (1 1 1) in zinc-blende GaN"], "definition": "A segregation energy is that of the cell with the guest at a site, less that with it at the reference, 10.1 Å from the fault's middle. A negative one means that the fault binds the guest. The cell has a uniform background of opposite charge, and no free carriers. The record is for this charge alone, which needn't be the stable one. The fault is polar: in r²SCAN an electron's potential energy steps by +0.177 eV across it, as the height rises towards the cation face. So a positive guest lies 0.177 eV higher anywhere below the fault, until free carriers screen the step. Its energies are shifted to count from the crystal on the other side, with the repeated cell's own field taken out. Every method takes r²SCAN's step, so they agree more than they otherwise would.", "method": "r²SCAN, with plane waves and PAW, in a fixed periodic cell of 192 sites, in which the faults lie 21 Å apart and the guest 11.0 Å from its images. The learned potential PET-MAD, which knows no charge, relaxed 24 starts, with the guest or its neighbours pushed off each site. r²SCAN relaxed every atom, from each ideal site, shaken and without symmetry. The plane waves faded out smoothly about a cutoff of 510 eV, with Gaussian smearing of 0.01 eV, and energies are taken to zero width. The k-mesh was 2×2×1, shifted off Γ. The DFT code's search for lower electronic states ran on each final structure, and included magnetic ones. HSE06 and PBEsol repeated the main sites as single points on r²SCAN's structures, at 480 and 480 eV. The structures were scaled by 1.000 for PBEsol, which brings the pure host to that functional's own volume. There is no spin–orbit coupling, and no vibration or temperature. Neighbours are listed out to 2.38 Å, or to 1.22 times the nearest one's distance if that is more.", "known_errors": "No segregation energy has been checked against a measurement. Wider or longer cells moved ten guests' energies by 0.003 eV (3%) on average, and at most by 0.019. A search with about three times the starts, and harder shakes, changed one of 32 cases drawn at random by over 0.01 eV: an interstitial H, by 0.08. None of those guests had a lone pair.", "segregation_energy_on_the_site_nearest_the_fault's_middle_eV": {"r2SCAN": 0.086, "HSE06": 0.086, "PBEsol": 0.085}, "agreement": "The methods agree on the sign. They span 0.001, or 1% of their mean size.", "lowest_site_near_the_fault": {"height_ang": 2.92, "segregation_energy_eV": {"r2SCAN": 0.006, "HSE06": 0.0, "PBEsol": 0.008}}, "sites": [{"height_ang": 0.32, "segregation_energy_eV": {"r2SCAN": 0.086, "HSE06": 0.086, "PBEsol": 0.085}, "r2SCAN": {"without_the_guest": {"stacking": "hexagonal", "neighbours_ang": "4 N at 1.947", "bader_charge_e": 1.67}, "neighbours_ang": "4 N at 1.882", "move_off_the_site_ang": 0.0, "bader_charge_e": 2.07, "gap_on_a_mesh_that_misses_the_band_edges_eV": 2.96}}, {"height_ang": -2.27, "segregation_energy_eV": {"r2SCAN": 0.167, "HSE06": 0.172, "PBEsol": 0.164}, "r2SCAN": {"without_the_guest": {"stacking": "hexagonal", "neighbours_ang": "4 N at 1.948", "bader_charge_e": 1.66}, "neighbours_ang": "4 N at 1.883", "move_off_the_site_ang": 0.0, "bader_charge_e": 2.06, "gap_on_a_mesh_that_misses_the_band_edges_eV": 2.89}}, {"height_ang": 2.92, "segregation_energy_eV": {"r2SCAN": 0.006, "HSE06": 0.0, "PBEsol": 0.008}, "r2SCAN": {"without_the_guest": {"stacking": "cubic", "neighbours_ang": "4 N at 1.947", "bader_charge_e": 1.66}, "neighbours_ang": "4 N at 1.881", "move_off_the_site_ang": 0.0, "bader_charge_e": 2.07, "gap_on_a_mesh_that_misses_the_band_edges_eV": 2.99}}, {"height_ang": -4.87, "segregation_energy_eV": {"r2SCAN": 0.177}, "r2SCAN": {"without_the_guest": {"stacking": "cubic", "neighbours_ang": "4 N at 1.948", "bader_charge_e": 1.66}, "neighbours_ang": "4 N at 1.883", "move_off_the_site_ang": 0.0, "bader_charge_e": 2.06, "gap_on_a_mesh_that_misses_the_band_edges_eV": 2.83}}, {"height_ang": 8.11, "segregation_energy_eV": {"r2SCAN": -0.001}, "r2SCAN": {"without_the_guest": {"stacking": "cubic", "neighbours_ang": "4 N at 1.948", "bader_charge_e": 1.66}, "neighbours_ang": "4 N at 1.883", "move_off_the_site_ang": 0.0, "bader_charge_e": 2.05, "gap_on_a_mesh_that_misses_the_band_edges_eV": 2.89}}, {"height_ang": -10.06, "role": "the reference", "stands_at_eV": 0.177, "r2SCAN": {"without_the_guest": {"stacking": "cubic", "neighbours_ang": "4 N at 1.948", "bader_charge_e": 1.66}, "neighbours_ang": "4 N at 1.883", "move_off_the_site_ang": 0.0, "bader_charge_e": 2.05, "gap_on_a_mesh_that_misses_the_band_edges_eV": 2.84}}], "clean_fault_r2SCAN": {"energy_mJ_per_m2": -52.3, "expansion_along_the_normal_ang": -0.007, "volume_for_each_site_ang3": 11.38}, "perfect_crystal_r2SCAN": {"space_group": "F-43m (216)", "unstrained_cell_to_which_the_indices_refer": {"a_ang": 4.499, "b_ang": 4.499, "c_ang": 4.499, "alpha": 90.0, "beta": 90.0, "gamma": 90.0}, "bulk_modulus_at_fixed_shape_and_sites_GPa": 196, "unstrained_gap_eV": 2.18}, "structures_r2SCAN": {"about": "The atoms are those nearest the guest, in Å from it, with z along the fault's normal.", "cell_ang": [[9.543, -5.51, 0.0], [0.0, 11.019, 0.0], [0.0, 0.0, 20.771]], "at_a_height_of_0.32_ang": ["Ge 0.000 0.000 0.000", "N -1.537 -0.887 -0.626", "N 0.000 0.000 1.882", "N 0.000 1.774 -0.626", "N 1.537 -0.887 -0.626", "Ga -1.609 -0.929 2.598", "Ga 1.611 2.758 0.011", "Ga 0.000 1.858 2.598", "Ga 3.194 0.016 0.011", "Ga 1.609 -0.929 2.598", "Ga -1.583 -2.774 0.011", "Ga 1.583 -2.774 0.011", "Ga -3.194 0.016 0.011", "Ga -1.611 2.758 0.011", "Ga -1.587 -0.916 -2.618", "Ga 0.000 1.832 -2.618", "Ga 1.587 -0.916 -2.618", "N 0.000 0.000 -3.246"], "at_the_reference": ["Ge 0.000 0.000 0.000", "N 0.000 0.000 1.883", "N 1.538 0.888 -0.627", "N 0.000 -1.776 -0.627", "N -1.538 0.888 -0.627", "Ga 1.584 2.774 0.009", "Ga 3.194 -0.015 0.009", "Ga -1.610 -2.758 0.009", "Ga 1.610 -2.758 0.009", "Ga -3.194 -0.015 0.009", "Ga -1.584 2.774 0.009", "Ga -1.609 -0.929 2.600", "Ga 1.609 -0.929 2.600", "Ga 0.000 1.858 2.600", "Ga 1.584 0.915 -2.622", "Ga 0.000 -1.830 -2.623", "Ga -1.584 0.915 -2.622"]}, "run_times": ["r²SCAN relaxation of the perfect crystal, in the DFT code (2 atoms): 8 s on 8 vCPUs (AMD EPYC).", "r²SCAN relaxation of a fault, with single points of it and of the perfect crystal, in the DFT code, 2 runs (16 to 34 atoms): 32 to 112 s each on 16 vCPUs (AMD EPYC).", "a search of a guest's sites and forms on the learned potential PET-MAD (192 atoms): 118 s on 16 vCPUs (AMD EPYC).", "r²SCAN runs of the wide cell without a guest, in the DFT code, 2 runs (192 atoms): 19 to 72 s each on 16 vCPUs (AMD EPYC).", "r²SCAN relaxation and single point of a guest at one site, in the DFT code, 6 runs (192 atoms): 239 to 334 s each on 16 vCPUs (AMD EPYC).", "HSE06 single points on r²SCAN's structures, in the DFT code (192 atoms): 70 s on one H100.", "PBEsol search for the perfect crystal's volume, in the DFT code (2 atoms): 4 s on 8 vCPUs (AMD EPYC).", "PBEsol single points on r²SCAN's structures, in the DFT code, 4 runs (192 atoms): 115 to 158 s each on 16 vCPUs (AMD EPYC)."]}